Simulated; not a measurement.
{"series": "Diffusion of N as an interstitial along grain boundaries of RhAl (CsCl type)", "what_changes": "the boundary", "about": "These values are gathered from the members' own records, and the series may have further members that aren't given here. A pair of members is compared in the methods that have both. The methods disagree on it if two put it in opposite orders, each by more than any stated margin, and it's otherwise too close to tell if one is within that margin. Signs are counted likewise. A percentage is null where the mean size is within the margin. Agreement between methods doesn't show that they're right.", "quantities": [{"quantity": "migration barrier in the easiest direction, in eV", "methods_and_checks": ["r²SCAN forms and saddles in the DFT code, from a learned potential's search, with the other methods as single points on those structures, scaled to their own lattices. They're at 0 K, with one defect in a small periodic cell. Each migration barrier counts from the lowest state in its own cell, so a boundary that binds the mover can have a higher one than the crystal and still carry more. A migration barrier leaves out the cost of forming the defect. Antisites weren't sought beside a guest, while one of the host's own defects stands for any small group that was found with that atom less or more. Too few measurements could be compared to pass or fail our migration barriers in conducting compounds. The mean error of r²SCAN was 1.56 eV for 3 loosely measured activation energies of guests in films of TiN (205% of their size, with all of ours too high). Such measurements disagree widely, and a film may have open gaps between its grains."], "members": [{"member": "Σ3 (112)[1-10] symmetric tilt boundary", "r²SCAN": 1.54, "PBEsol": 1.4, "RPBE": 1.34}, {"member": "Σ5 (310)[001] symmetric tilt boundary", "r²SCAN": 0.51, "PBEsol": 0.32, "RPBE": 0.45}, {"member": "Σ3 (111)[1-10] symmetric tilt boundary", "r²SCAN": 0.54, "PBEsol": 0.51, "RPBE": 0.38}], "agreement": {"margin": 0.05, "all methods": {"on_each_member's_sign": {"agree": 3, "disagree": 0}, "on_each_pair's_order": {"agree": 2, "disagree": 1}}, "PBEsol against r²SCAN": {"on_each_member's_sign": {"agree": 3, "disagree": 0}, "on_each_pair's_order": {"agree": 2, "disagree": 0, "too_close_to_tell": 1}, "mean_difference": -0.12, "mean_absolute_difference_as_percent_of_the_mean_size": 13.9, "mean_absolute_difference_in_changes_between_members_as_percent_of_their_mean_size": 15.5}, "RPBE against r²SCAN": {"on_each_member's_sign": {"agree": 3, "disagree": 0}, "on_each_pair's_order": {"agree": 2, "disagree": 0, "too_close_to_tell": 1}, "mean_difference": -0.14, "mean_absolute_difference_as_percent_of_the_mean_size": 16.2, "mean_absolute_difference_in_changes_between_members_as_percent_of_their_mean_size": 13.6}}}, {"quantity": "segregation energy of the lowest state, in eV (negative where it's bound)", "methods_and_checks": ["r²SCAN forms and saddles in the DFT code, from a learned potential's search, with the other methods as single points on those structures, scaled to their own lattices. They're at 0 K, with one defect in a small periodic cell. Each migration barrier counts from the lowest state in its own cell, so a boundary that binds the mover can have a higher one than the crystal and still carry more. A migration barrier leaves out the cost of forming the defect. Antisites weren't sought beside a guest, while one of the host's own defects stands for any small group that was found with that atom less or more. Too few measurements could be compared to pass or fail our migration barriers in conducting compounds. The mean error of r²SCAN was 1.56 eV for 3 loosely measured activation energies of guests in films of TiN (205% of their size, with all of ours too high). Such measurements disagree widely, and a film may have open gaps between its grains."], "members": [{"member": "Σ3 (112)[1-10] symmetric tilt boundary", "r²SCAN": -2.07, "PBEsol": -1.99, "RPBE": -1.84}, {"member": "Σ5 (310)[001] symmetric tilt boundary", "r²SCAN": -2.76, "PBEsol": -2.61, "RPBE": -2.44}, {"member": "Σ3 (111)[1-10] symmetric tilt boundary", "r²SCAN": -1.29, "PBEsol": -1.27, "RPBE": -1.07}], "agreement": {"margin": 0.05, "all methods": {"on_each_member's_sign": {"agree": 3, "disagree": 0}, "on_each_pair's_order": {"agree": 3, "disagree": 0}}, "PBEsol against r²SCAN": {"on_each_member's_sign": {"agree": 3, "disagree": 0}, "on_each_pair's_order": {"agree": 3, "disagree": 0}, "mean_difference": 0.0833, "mean_absolute_difference_as_percent_of_the_mean_size": 4.1, "mean_absolute_difference_in_changes_between_members_as_percent_of_their_mean_size": 8.8}, "RPBE against r²SCAN": {"on_each_member's_sign": {"agree": 3, "disagree": 0}, "on_each_pair's_order": {"agree": 3, "disagree": 0}, "mean_difference": 0.257, "mean_absolute_difference_as_percent_of_the_mean_size": 12.6, "mean_absolute_difference_in_changes_between_members_as_percent_of_their_mean_size": 6.8}}}, {"quantity": "migration barrier in the easiest direction less the perfect crystal's, in eV", "methods_and_checks": ["r²SCAN forms and saddles in the DFT code, from a learned potential's search, with the other methods as single points on those structures, scaled to their own lattices. They're at 0 K, with one defect in a small periodic cell. Each migration barrier counts from the lowest state in its own cell, so a boundary that binds the mover can have a higher one than the crystal and still carry more. A migration barrier leaves out the cost of forming the defect. Antisites weren't sought beside a guest, while one of the host's own defects stands for any small group that was found with that atom less or more. Too few measurements could be compared to pass or fail our migration barriers in conducting compounds. The mean error of r²SCAN was 1.56 eV for 3 loosely measured activation energies of guests in films of TiN (205% of their size, with all of ours too high). Such measurements disagree widely, and a film may have open gaps between its grains."], "members": [{"member": "Σ3 (112)[1-10] symmetric tilt boundary", "r²SCAN": 1.3, "PBEsol": 1.28, "RPBE": 1.18}, {"member": "Σ5 (310)[001] symmetric tilt boundary", "r²SCAN": 0.28, "PBEsol": 0.2, "RPBE": 0.3}, {"member": "Σ3 (111)[1-10] symmetric tilt boundary", "r²SCAN": 0.31, "PBEsol": 0.39, "RPBE": 0.23}], "agreement": {"margin": 0.05, "all methods": {"on_each_member's_sign": {"agree": 3, "disagree": 0}, "on_each_pair's_order": {"agree": 2, "disagree": 1}}, "PBEsol against r²SCAN": {"on_each_member's_sign": {"agree": 3, "disagree": 0}, "on_each_pair's_order": {"agree": 2, "disagree": 0, "too_close_to_tell": 1}, "mean_difference": -0.00667, "mean_absolute_difference_as_percent_of_the_mean_size": 9.5, "mean_absolute_difference_in_changes_between_members_as_percent_of_their_mean_size": 15.7}, "RPBE against r²SCAN": {"on_each_member's_sign": {"agree": 3, "disagree": 0}, "on_each_pair's_order": {"agree": 2, "disagree": 0, "too_close_to_tell": 1}, "mean_difference": -0.06, "mean_absolute_difference_as_percent_of_the_mean_size": 11.6, "mean_absolute_difference_in_changes_between_members_as_percent_of_their_mean_size": 13.7}}}, {"quantity": "activation energy of that mover's dilute flux in the easiest direction less the perfect crystal's, in eV (with the segregation energy counted)", "methods_and_checks": ["r²SCAN forms and saddles in the DFT code, from a learned potential's search, with the other methods as single points on those structures, scaled to their own lattices. They're at 0 K, with one defect in a small periodic cell. Each migration barrier counts from the lowest state in its own cell, so a boundary that binds the mover can have a higher one than the crystal and still carry more. A migration barrier leaves out the cost of forming the defect. Antisites weren't sought beside a guest, while one of the host's own defects stands for any small group that was found with that atom less or more. Too few measurements could be compared to pass or fail our migration barriers in conducting compounds. The mean error of r²SCAN was 1.56 eV for 3 loosely measured activation energies of guests in films of TiN (205% of their size, with all of ours too high). Such measurements disagree widely, and a film may have open gaps between its grains."], "members": [{"member": "Σ3 (112)[1-10] symmetric tilt boundary", "r²SCAN": -0.77, "PBEsol": -0.72, "RPBE": -0.65}, {"member": "Σ5 (310)[001] symmetric tilt boundary", "r²SCAN": -2.47, "PBEsol": -2.41, "RPBE": -2.14}, {"member": "Σ3 (111)[1-10] symmetric tilt boundary", "r²SCAN": -0.98, "PBEsol": -0.88, "RPBE": -0.84}], "agreement": {"margin": 0.05, "all methods": {"on_each_member's_sign": {"agree": 3, "disagree": 0}, "on_each_pair's_order": {"agree": 3, "disagree": 0}}, "PBEsol against r²SCAN": {"on_each_member's_sign": {"agree": 3, "disagree": 0}, "on_each_pair's_order": {"agree": 3, "disagree": 0}, "mean_difference": 0.07, "mean_absolute_difference_as_percent_of_the_mean_size": 5.0, "mean_absolute_difference_in_changes_between_members_as_percent_of_their_mean_size": 2.9}, "RPBE against r²SCAN": {"on_each_member's_sign": {"agree": 3, "disagree": 0}, "on_each_pair's_order": {"agree": 3, "disagree": 0}, "mean_difference": 0.197, "mean_absolute_difference_as_percent_of_the_mean_size": 14.0, "mean_absolute_difference_in_changes_between_members_as_percent_of_their_mean_size": 12.4}}}]}